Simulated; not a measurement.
{"reaction": "Si(OCH3)3(CH2CH2CH3) + HOSiH2OSiH2OH → Si(OCH3)2(CH2CH2CH3)(OSiH2OSiH2OH) + CH3OH", "site": "HOSiH2OSiH2OH stands for a pair of neighbouring silanols. The surface is silica.", "what": "Exchange. It breaks Si–O and H–O, and makes Si–O and H–O.", "about": "In area-selective deposition, unwanted growth often starts at a few sites or flaws of the surface that should stay bare. This is one first reaction at such a site, of a precursor, a fragment of one, an inhibitor, a co-reactant or a by-product. The second reactant is a small molecule that stands for one site of a surface, and its other groups only cap the bonds that would go on into the solid. It's free in the gas, so it lacks the solid's stiffness, crowding and neighbouring sites, and a cap that bends round and binds can set a value or a trend. Each molecule is taken as a monomer, though some dimerise, as many of Al's do. The entropies and rates are those of two free molecules, so they don't give a chance of sticking to a surface. The reaction was listed by rule, so the same pair may react faster in another way, and its molecules may never have been made. A complex may be held by a cap, and needn't be the lowest. Formulas show which atoms were joined at the start, and no multiple bonds.", "method": {"program": "PySCF 2.15.1, in Gaussian basis sets with density fitting. Elements beyond Kr have scalar-relativistic core potentials, and lighter ones no relativity.", "search": "The learned potential OrbMol-v2 searched each molecule's shapes, conformers and spins. It sought the path from random guesses with the bonds half made, and by drawing the free molecules together, and followed each saddle down on both sides. Isomers of one complex are taken to interconvert freely.", "structures": "The lowest few forms of each molecule and the lowest path's saddles were relaxed in ωB97X-D3(BJ), in def2-TZVP with def2-SVP on C and H. So were that path's intermediates, and the reactants' complex and the deepest one where the potential binds them by over 34 kJ/mol, in one whole spin. That functional also gave the harmonic vibrations (by finite differences), the dipoles, the Mayer bond orders and the Hirshfeld charges, whose free atoms are spherical, spin-restricted Hartree–Fock ones.", "energies": "Single points on those structures in def2-TZVPD, with no counterpoise correction. ωB97M-V is the main method, and each molecule has the spin that is lowest in it. Open shells are unrestricted, and so is a singlet saddle, pair's complex or molecule with a partly filled d shell, where ωB97X-D3(BJ) finds that lower. Those states were tested for stability only in that functional, from which the others start. The d⁰ molecules of Cr, Ru and Os were tested too, unless a doubt says otherwise, but are taken as open shells only where all four functionals prefer that by 8 kJ/mol or more, since exact exchange favours it. Other singlet molecules are restricted and untested. r²SCAN has no exact exchange, and usually puts barriers too low. Spin–orbit coupling is left out, but for the levels of free O, OH and halogen atoms, which are from separate first-order PBE0 runs in our DFT code.", "thermal_terms": "Ideal gases at 1 bar, of rigid rotors with unscaled harmonic vibrations, each in one conformer. The entropy of modes under about 100 cm⁻¹ is damped by Grimme's formula. All the methods share these terms.", "rates": "Transition-state theory from the free reactants over each saddle, with Eckart's tunnelling. That is in series with their meeting, as hard spheres 5 Å across, and with the products' parting, by detailed balance with such a meeting (or for a single product, with its falling apart at kT/h). They're forward rates, in the limit of high pressure, with any complex in a steady state. An error of 10 kJ/mol changes one eightfold at 300 °C. The shared entropies' error can be tenfold too, and isn't in the spread."}, "known_errors": ["Against measurements on small molecules, ωB97M-V missed three of our five marks. Its reaction enthalpies are off by 7 kJ/mol on average (8%) in 27 cases with no transition metal, which passed, and by 20 (24%) in 14 with one, which missed. Its 16 rates of abstraction are off threefold on average, which passed. Its 12 other rates are off twentyfold, and their changes between like cases by 106%, which missed. The worst are its only two of transition metals: Ti(NMe2)4 with NH3 is ten million times too slow, for no known reason, and Fe(CO)4 with H2, which changes spin, 20,000 times too fast. Its 20 activation energies are off by 7 kJ/mol (42%), which missed. In that order CCSD(T), which lacks that Ti case, is off by 6%, 16%, elevenfold, eightfold and 21%. Four more cases have no calculated rate. Nearly all the rates are of silanes and germanes, and none is of Mo, W, Ru, Rh or Ir, nor of an exchange between centres, a silylation, an addition to an oxo or a transfer of O.", "In 47 random cases with a rate, most of them small, a separate search from other random starts gave one over ten times higher in 1 (2%), by 300,000 times, and over ten times lower in 2.", "DFT refines only the potential's lowest saddle for a stage, unless that fails. ", "No site's model was checked against a measurement on a surface. So a small difference between two sites may be chance."], "molecules": {"Si(OCH3)3(CH2CH2CH3)": {"spin": "singlet", "reacting_bonds": ["Si–O 1.64 Å, order 1.21"], "charges_e": ["Si +0.51"], "dipole_D": 1.36, "symmetry_number": 1}, "HOSiH2OSiH2OH": {"spin": "singlet", "reacting_bonds": ["H–O 0.97 Å, order 0.93"], "dipole_D": 2.44, "symmetry_number": 1}, "Si(OCH3)2(CH2CH2CH3)(OSiH2OSiH2OH)": {"spin": "singlet", "reacting_bonds": ["Si–O 1.62 Å, order 1.17"], "charges_e": ["Si +0.53"], "dipole_D": 2.82, "symmetry_number": 1}, "CH3OH": {"spin": "singlet", "reacting_bonds": ["H–O 0.96 Å, order 0.98"], "dipole_D": 1.78, "symmetry_number": 1}}, "reaction_enthalpy_at_298_K_kJ_mol": {"ωB97M-V": -43.8, "PW6B95-D3(BJ)": -45.0, "PBE0-D3(BJ)": -47.2, "r²SCAN-D4": -44.8, "range": "3.4 kJ/mol, 8% of their mean size", "signs": "agree"}, "of_which_zero_point_kJ_mol": 3.5, "reaction_entropy_at_298_K_J_mol_K": -41.5, "ωB97M-V_reaction_free_energy_at_1_bar_kJ_mol": {"100 °C": -28.3, "200 °C": -23.9, "300 °C": -19.4, "400 °C": -14.8}, "paths": [{"whole_spin": "singlet", "tries": 224, "path": "The lowest found. A lower one may exist.", "stages": [{"saddle_between": "the reactants' complex and the products' complex, by descents on the potential, whose saddle is like this one", "imaginary_mode_cm-1": "724i", "enthalpy_over_the_free_reactants_at_298_K_kJ_mol": {"ωB97M-V": 51.9, "PW6B95-D3(BJ)": 54.8, "PBE0-D3(BJ)": 47.2, "r²SCAN-D4": 43.3, "range": "11.5 kJ/mol, 23% of their mean size", "signs": "agree"}, "of_which_zero_point_kJ_mol": 1.4, "entropy_at_298_K_J_mol_K": -226.7, "parting": ["Si–O 1.82 Å, order 0.79", "H–O 1.28 Å, order 0.34"], "forming": ["Si–O 1.97 Å, order 0.63", "H–O 1.13 Å, order 0.57"], "charge_on_the_first_reactants_atoms_e": 0.17, "structure_Å": "C 0.00 0.00 0.00; H 0.15 -0.61 0.91; H -0.29 1.01 0.33; H 0.97 0.07 -0.52; C -1.08 -0.61 -0.90; H -1.17 0.01 -1.81; H -0.75 -1.60 -1.25; C -2.44 -0.72 -0.21; H -2.35 -1.36 0.69; H -2.75 0.27 0.15; Si -3.82 -1.39 -1.26; O -3.92 -3.00 -0.78; C -2.79 -3.84 -0.72; H -3.11 -4.86 -0.46; H -2.25 -3.88 -1.68; H -2.07 -3.51 0.05; O -5.41 -1.02 -0.95; C -6.29 -1.83 -0.18; H -7.22 -1.25 -0.04; H -6.52 -2.77 -0.70; H -5.86 -2.07 0.80; O -3.42 -1.85 -2.98; C -4.23 -2.78 -3.71; H -3.76 -2.95 -4.69; H -5.25 -2.39 -3.84; H -4.27 -3.72 -3.15; O -6.65 1.40 -1.34; H -6.18 0.54 -1.23; Si -6.39 2.22 -2.72; H -6.74 1.40 -3.91; H -7.20 3.45 -2.67; O -4.81 2.65 -2.88; Si -3.47 1.83 -2.41; H -3.05 2.28 -1.06; H -2.40 2.10 -3.40; O -3.79 0.23 -2.38; H -3.55 -0.75 -3.17"}], "lowest_complexes_found": [{"what": "the products' complex", "enthalpy_over_the_free_reactants_at_298_K_kJ_mol": {"ωB97M-V": -77.4, "PW6B95-D3(BJ)": -75.7, "PBE0-D3(BJ)": -82.1, "r²SCAN-D4": -81.1, "range": "6.4 kJ/mol, 8% of their mean size", "signs": "agree"}, "entropy_at_298_K_J_mol_K": -195.8, "parting": ["Si–O 3.78 Å, order 0.00", "H–O 2.82 Å, order 0.00"], "forming": ["Si–O 1.63 Å, order 1.16", "H–O 0.98 Å, order 0.94"], "charge_on_the_first_reactants_atoms_e": 0.15}, {"what": "the reactants' complex", "enthalpy_over_the_free_reactants_at_298_K_kJ_mol": {"ωB97M-V": -57.1, "PW6B95-D3(BJ)": -53.0, "PBE0-D3(BJ)": -61.3, "r²SCAN-D4": -60.7, "range": "8.3 kJ/mol, 14% of their mean size", "signs": "agree"}, "entropy_at_298_K_J_mol_K": -190.5, "parting": ["Si–O 1.66 Å, order 1.06", "H–O 0.98 Å, order 0.91"], "forming": ["Si–O 3.83 Å, order 0.00", "H–O 1.80 Å, order 0.04"], "charge_on_the_first_reactants_atoms_e": 0.2}]}], "rates": {"°C": [100, 200, 300, 400], "log10_rate_constant_cm3_per_molecule_and_s": {"ωB97M-V": [-25.4, -23.7, -22.6, -21.8], "PW6B95-D3(BJ)": [-25.8, -24.1, -22.9, -22.0], "PBE0-D3(BJ)": [-24.7, -23.2, -22.2, -21.4], "r²SCAN-D4": [-24.2, -22.8, -21.8, -21.1], "range": [1.6, 1.3, 1.1, 0.9]}, "ωB97M-V_log10_chance_per_collision": [-15.8, -14.2, -13.2, -12.4], "ωB97M-V_limited_at_300_°C_by": "a saddle", "ωB97M-V_tunnelling_factor_at_the_highest_saddle": [1.4, 1.2, 1.2, 1.1]}, "doubts": ["Some of these results are doubtful; see the notes after them."], "notes_on_the_results": {"doubts": ["The proton passes straight from the first OH. "]}, "run_times": ["search over shapes, conformers and spins, with the learned potential OrbMol-v2, 2 runs (26 to 31 atoms): 118 to 209 s each on 16 vCPUs (AMD EPYC).", "ωB97X-D3(BJ) relaxations and vibrations, and single points in four functionals, in PySCF, 2 runs (11 to 26 atoms): 267 to 1,726 s each on 8 vCPUs (AMD EPYC).", "search over shapes, conformers and spins, with the learned potential OrbMol-v2, 2 runs (6 to 11 atoms): 12 to 36 s each on 4 vCPUs (AMD EPYC, Intel Xeon).", "ωB97X-D3(BJ) relaxations and vibrations, and single points in four functionals, in PySCF (31 atoms): 4,039 s on 16 vCPUs (Intel Xeon).", "ωB97X-D3(BJ) relaxations and vibrations, and single points in four functionals, in PySCF (6 atoms): 31 s on 4 vCPUs (AMD EPYC).", "search for a reaction's path, with the learned potential OrbMol-v2, 2 runs (37 atoms): 1,194 to 2,195 s each on 16 vCPUs (AMD EPYC, Intel Xeon).", "ωB97X-D3(BJ) saddle search and vibrations, and single points in four functionals, in PySCF (37 atoms): 4,693 s on 32 vCPUs (Intel Xeon).", "ωB97X-D3(BJ) relaxation of a complex, its vibrations, and single points in four functionals, in PySCF, 2 runs (37 atoms): 4,808 to 5,187 s each on 32 vCPUs (AMD EPYC)."]}